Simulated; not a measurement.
{"formula": "Y5AlGe5", "space_group": "Cmcm", "property": "plasma frequency and Fermi velocity", "method": {"name": "r²SCAN", "program": "The DFT code and BoltzTraP2 26.3.1", "known_error": "In our tests on 28 metals, its plasma frequencies missed the measured ones by 13% in the median and were mostly too high, most of all in the magnets Fe and FeSn, at 1.7 and 2.6 times the measured."}, "notes": ["BoltzTraP2 interpolated the bands from 1544 irreducible k-points. The sums over the Fermi surface are at 300 K, without spin–orbit coupling. The plasma frequency is Drude's, unscreened. All electrons are taken to have one mean free path λ, which isn't calculated. Correlations that make electrons heavier are left out."], "values": {"plasma_frequency_eV": 2.73, "rms_fermi_velocity_1e5_m_per_s": 3.73, "resistivity_times_mean_free_path_1e-16_ohm_m2": 26.0, "lowest_plasma_frequency_eV": 2.46, "highest_plasma_frequency_eV": 3.13, "resistivity_times_mean_free_path_along_best_axis_1e-16_ohm_m2": 20.0, "resistivity_times_mean_free_path_along_worst_axis_1e-16_ohm_m2": 32.4}, "structure": {"cell": {"a": 4.191, "b": 10.663, "c": 21.749}, "sites": [["Y", "4c", 0, 0.2975, 0.25], ["Y", "8f", 0, 0.019, 0.1563], ["Y", "8f", 0, 0.3012, 0.064], ["Al", "4a", 0, 0, 0], ["Ge", "4c", 0, 0.5726, 0.25], ["Ge", "8f", 0, 0.2564, 0.6588], ["Ge", "8f", 0, 0.4089, 0.5639]], "relaxed_in": "r²SCAN", "starting_structure": "a guess, made by putting other elements into another crystal's structure, and relaxing or resizing it with learned potentials"}, "ground_state": {"method": "r²SCAN", "program": "dft", "energy_above_hull_meV_per_atom": 5, "magnetic_order": "none"}, "notes_on_the_results": {"notes": ["The plasma frequency is 3.13 eV along c, 2.55 along b and 2.46 along a, with a root mean square of 2.73. On their own k-mesh, these sums have 0.45 states per eV and atom at the Fermi level.", "The resistivity times λ is 20.0 × 10⁻¹⁶ Ω m² along c, 28.9 along b and 32.4 along a, with a harmonic mean of 26.0."]}, "run_times": {"this_property": ["r²SCAN single point with band energies, 10 runs (22 atoms, 120 k-points): from 22 s (bands at 48 k-points) to 99 s (bands at 772 k-points) on 16 vCPUs (AMD EPYC), summing to 11 min.", "BoltzTraP2, band interpolation and Boltzmann transport, 5 runs (22 atoms, 10 bands): from 2 s (114 irreducible k-points) to 13 s (1,544 irreducible k-points) on 4 vCPUs (AMD EPYC), summing to 25 s.", "Together these used 3.0 vCPU-hours."]}}